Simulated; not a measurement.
{"formula": "Ba3PAt2", "space_group": "C2/m", "property": "Bader charges", "method": {"name": "r²SCAN+rVV10, with Bader's analysis of the density", "program": "our DFT code", "known_error": "In our tests on over 100 crystals, our DFT code's and VASP's mean charges of an element differed by 0.01 e in the median, and by about 0.3 e at most, in perchlorates, where our DFT code's match a calculation with all the electrons."}, "notes": ["A Bader charge is not an oxidation state: in a salt it's usually smaller, and in an alloy it also counts how the atoms share the space.", "Our own script averages the atoms' charges, and gives any maximum of the density on a bond between two like atoms of a non-metal or metalloid to those atoms.", "Electrons between the atoms, as in an electride, count as an atom's unless the density has a maximum there.", "The values leave out spin–orbit coupling.", "The remaining notes are on the crystal's structure and ground state.", "Nearly all the compounds of At from which the hull is built are copies of like elements' compounds, so a missing competing phase is likelier than usual.", "Spin–orbit coupling, left out unless a result names it, is strong in At. In our r²SCAN tests it raised four astatides' formation energies by 0.2 eV per At atom, lowered KAtF₄'s by as much, and narrowed the astatides' gaps by up to 0.9 eV."], "values": {"mean_charges_e": {"Ba": 1.25, "P": -2.01, "At": -0.88}, "mean_basin_volumes_Å3": {"Ba": 31.2, "P": 44.9, "At": 56.7}}, "structure": {"cell": {"a": 8.385, "b": 14.474, "c": 8.752, "beta": 108.52}, "sites": [["Ba", "4i", 0.298, 0, 0.7951], ["Ba", "8j", 0.2449, 0.317, 0.7866], ["P", "4g", 0, 0.3314, 0], ["At", "2a", 0, 0, 0], ["At", "2d", 0, 0.5, 0.5], ["At", "4h", 0, 0.1537, 0.5]], "relaxed_in": "r²SCAN+rVV10", "starting_structure": "a guess, made by putting other elements into another crystal's structure, with its cell estimated from like compounds, by learned potentials and a fit to DFT's volumes"}, "ground_state": {"method": "r²SCAN+rVV10", "program": "our DFT code", "energy_above_hull_meV_per_atom": 0, "magnetic_order": "none"}, "run_times": {"this_property": ["Our DFT code, r²SCAN+rVV10 single point with Bader charges (12 atoms, 192 k-points): 64 s on 16 vCPUs (Intel Xeon)."]}}